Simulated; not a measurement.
{"series": "A film of a wurtzite-type crystal (0001), 8 cation planes thick, at the polar bulk's lattice, between Al(111) electrodes, polarised upwards, with one N vacancy in the outermost layer at the bottom face", "what_changes": "the film", "about": "These values are gathered from the members' own records, and the series may have further members that aren't given here. A pair of members is compared in the methods that have both. The methods disagree on it if two put it in opposite orders, each by more than any stated margin, and it's otherwise too close to tell if one is within that margin. Signs are counted likewise. A percentage is null where the mean size is within the margin. Agreement between methods doesn't show that they're right.", "quantities": [{"quantity": "the energy to make the defect, in eV, against half of N₂", "methods_and_checks": ["Each is a shorted, periodic stack at 0 K, relaxed in r²SCAN+rVV10 in VASP from one domain, with interfaces that the learned potential PET-MAD proposed. The other methods are single points on that structure. The electrodes are strained onto the film, by amounts and in cells that can differ between members. An alloy is one ordered arrangement. A stack with an electrode of pure Fe, Co or Ni has collinear spin, and any other has no spin, even if it's magnetic. A defect can trade electrons with the electrodes, and a charged one is then a sheet of charge, which can cost more than a dilute one would. These energies have no measured values to be checked against. Faces of nearly the same energy can have very different barriers, and the search can miss a lower one. Between HfO₂, Hf₀.₅Zr₀.₅O₂ and ZrO₂ on one electrode, beyond the usual shift between those films, 30% of the barriers differed by over 0.25 eV (14% of their mean), and the worst by 2.5 eV, which can reverse the change on switching. So such a difference may come from the face that was found, and not from the film or electrode."], "members": [{"member": "AlN", "note": "There is one in 58 Å², and the emptied site is -0.5 Å above the bottom cation plane. Its cell has 58 Å², with an electrode strained by up to 3%. It has doubts on a distorted electrode.", "r²SCAN+rVV10": 4.23, "PBEsol": 3.59, "LDA": 4.12, "RPBE": 3.07}, {"member": "Al₀.₆₇Sc₀.₃₃N", "note": "There is one in 55 Å², and the emptied site is -0.6 Å above the bottom cation plane. Its cell has 55 Å², with an electrode strained by up to 1%. It has doubts on a distorted electrode.", "r²SCAN+rVV10": 3.59, "PBEsol": 3.18, "LDA": 3.65, "RPBE": 2.62}], "agreement": {"margin": 0.05, "all methods": {"on_each_member's_sign": {"agree": 2, "disagree": 0}, "on_each_pair's_order": {"agree": 1, "disagree": 0}}, "PBEsol against r²SCAN+rVV10": {"on_each_member's_sign": {"agree": 2, "disagree": 0}, "on_each_pair's_order": {"agree": 1, "disagree": 0}, "mean_difference": -0.525, "mean_absolute_difference_as_percent_of_the_mean_size": 13.4, "mean_absolute_difference_in_changes_between_members_as_percent_of_their_mean_size": 35.9}, "LDA against r²SCAN+rVV10": {"on_each_member's_sign": {"agree": 2, "disagree": 0}, "on_each_pair's_order": {"agree": 1, "disagree": 0}, "mean_difference": -0.025, "mean_absolute_difference_as_percent_of_the_mean_size": 2.2, "mean_absolute_difference_in_changes_between_members_as_percent_of_their_mean_size": 26.6}, "RPBE against r²SCAN+rVV10": {"on_each_member's_sign": {"agree": 2, "disagree": 0}, "on_each_pair's_order": {"agree": 1, "disagree": 0}, "mean_difference": -1.07, "mean_absolute_difference_as_percent_of_the_mean_size": 27.2, "mean_absolute_difference_in_changes_between_members_as_percent_of_their_mean_size": 29.7}}}]}